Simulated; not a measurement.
{"property": "how strain changes a point defect's energies", "host": "zircon-type ZrSiO4", "formula": "ZrSiO4", "defect": "Al on a site of Si paired with F on a site of O", "symbol": "Al_Si–F_O", "method": "Plane-wave PAW DFT, in a supercell of 180 sites with one k-point away from Γ, Gaussian smearing of 0.01 eV and no symmetry, at 0 K and without vibrations, dispersion or spin–orbit coupling. Each charge starts from its own lowest site, structure and spin, which a search of many sites, rebonded shapes and random moves had found in r²SCAN and HSE06, without strain and with an older build. HSE06 relaxed the atoms to 0.005 eV/Å without strain, and to 0.01 at each strain of the series. DD-r²SCAN, r²SCAN and HSEsol each moved the atoms again, without strain. Each method has its own lattice and elastic constants, and its cutoff's middle is 510 eV in HSE06, 570 eV in DD-r²SCAN, 570 eV in r²SCAN and 570 eV in HSEsol. DD-r²SCAN is a dielectric-dependent global hybrid on r²SCAN, whose 25.7% of exact exchange is the inverse of r²SCAN's optical permittivity. Each relaxed cell was searched for lower electronic states, with an open shell's net spin held. A strained one starts from the unstrained structure and magnetic order, so another form may come lower under strain. Dipoles come from the stress less the perfect supercell's, averaged over the defect's own symmetry. Charged formation energies have Kumagai and Oba's correction, with r²SCAN's static permittivity and its slope in the strain. Their dipoles take the band edge's own slope, in place of the program's estimated offset.", "known_error": "Against measurements, and as a share of their mean size, HSE06 missed the volumes of 12 dopants in Si, Ge, GaAs and diamond by 20% on average, the pressure shifts of 16 levels in Si, Ge, GaAs and InP by 19%, and the traceless dipoles of 6 defects in Si and diamond by 26%, with every clear sign right. Most of those levels' shifts are largely the band's own. No other host was checked, and so no oxide or nitride.", "definitions": "Strain and stress are positive in tension. The conventional cell's a lies along x and its b in the plane of x and y, and tensors are listed as xx, yy, zz, yz, xz and xy. The elastic dipole is minus the formation energy's slope in the strain, with the atoms' chemical potentials fixed. The relaxation volume is that energy's slope in the pressure, where 1 Å³ is 6.24 meV/GPa. It's the crystal's change of volume at a fixed number of sites. An atom's listed neighbours are only its nearest, and may leave out bonds that are over about a tenth longer. A charged defect's values depend on where its electrons go, and have the Fermi level tied to the valence band's top unless they name the conduction band. Where a strain splits either edge, dipoles and slopes take its mean, while the series takes the highest valence state and the lowest conduction one. Under biaxial strain the crystal is a film on the named plane with a free face, and under uniaxial stress a bar along the named direction with free sides, both by linear elasticity. Slopes are for the printed orientation under each equivalent plane or direction. The series takes at each sign the one that lowers the energy most, as if the defect could turn. Each charge is oriented and turned by itself, so the difference of two charges' printed slopes needn't be a level's. The values hold only for the printed form and its copies under the host's symmetry. Any form on an unlike site or along an unlike bond wasn't strained, though it can lie close in energy and have slopes of the other sign.", "notes": ["All the methods share a supercell and k-point that needn't have the host's symmetry. Where an unpaired electron has nearly equal orbitals to choose from, that can pick one or turn the dipole.", "r²SCAN has no value for the charge +1, since a carrier spread over the supercell."], "host_crystal": {"space_group": "I4_1/amd", "a_b_c_Å": {"HSE06": [6.616, 6.616, 5.966], "DD-r²SCAN": [6.585, 6.585, 5.952], "r²SCAN": [6.623, 6.623, 5.988], "HSEsol": [6.574, 6.574, 5.936]}, "volume_per_atom_Å3": {"HSE06": 10.88, "DD-r²SCAN": 10.75, "r²SCAN": 10.94, "HSEsol": 10.69}, "bulk_modulus_GPa": {"HSE06": 223, "DD-r²SCAN": 238, "r²SCAN": 223, "HSEsol": 236}, "elastic_constants_in_HSE06_GPa": {"C11": 415, "C12": 65, "C13": 156, "C33": 491, "C44": 111, "C66": 50}, "band_gap_eV": {"HSE06": 6.49, "DD-r²SCAN": 7.79, "r²SCAN": 5.24, "HSEsol": 6.54}, "gap_under_pressure_meV_per_GPa": {"HSE06": 27.5, "DD-r²SCAN": 26.8, "r²SCAN": 27.6, "HSEsol": 25.3}, "dipole_to_add_per_unit_charge_for_the_conduction_band_in_HSE06_eV": [6.3, 6.3, 5.6, 0.0, 0.0, 0.0]}, "states": [{"charge": 1, "net_spin_μB": 1, "structure_in_HSE06": {"point_group_within_0.04_Å": "1", "in_words": "One Al has 3 O at 1.68 to 1.79 Å and 1 F at 1.73 Å, and lies 0.20 Å from a site of Si, which in the perfect crystal has 4 neighbours at a mean 1.62 Å. One F has 1 Al at 1.73 Å, 1 Zr at 2.22 Å and 1 Zr at 2.48 Å, and lies on a site of O, which in the perfect crystal has 3 neighbours at a mean 2.01 Å. The largest moments, in μB, are 0.78 on O.", "nearest_atoms_Å": ["Al 0.07 0.70 0.50", "F -0.07 -0.70 -0.51", "O -0.08 1.82 -0.73", "O 1.20 0.57 1.74", "O -1.34 0.59 1.60", "Zr -0.09 -2.86 -1.00", "Zr -0.09 0.66 -2.58"]}, "Bader_charges_and_volumes_in_HSE06": "Al +2.57 e and 3.4 Å³; F -0.87 e and 12.1 Å³; the perfect host's O -1.53 e and 13.3 Å³; the perfect host's Si +3.30 e and 2.8 Å³; the perfect host's Zr +2.81 e and 9.5 Å³", "elastic_dipole_eV": {"HSE06": [6.2, 5.6, 12.0, -2.4, 0.8, 0.0], "DD-r²SCAN": [7.3, 5.6, 11.9, -2.5, 1.1, 0.0], "HSEsol": [6.0, 5.6, 11.8, -2.4, 0.7, 0.0]}, "relaxation_volume_Å3": {"HSE06": 5.1, "DD-r²SCAN": 5.1, "HSEsol": 4.8}, "relaxation_volume_with_the_Fermi_level_at_the_conduction_band_Å3": {"HSE06": 9.5, "DD-r²SCAN": 9.4, "HSEsol": 8.9}, "slopes_of_the_formation_energy": {"meV_per_%_of_biaxial_strain": {"(0 0 1)": {"HSE06": -42, "DD-r²SCAN": -54, "HSEsol": -42}}, "meV_per_%_of_strain_under_uniaxial_stress": {"[1 0 0]": {"HSE06": -23, "DD-r²SCAN": -34, "HSEsol": -22}, "[0 1 0]": {"HSE06": -17, "DD-r²SCAN": -17, "HSEsol": -18}}}}, {"charge": 0, "net_spin_μB": 0, "structure_in_HSE06": {"point_group_within_0.1_Å": "m", "in_words": "One Al has 3 O at 1.70 Å and 1 F at 1.76 Å, and lies on a site of Si, which in the perfect crystal has 4 neighbours at a mean 1.62 Å. One F has 1 Al at 1.76 Å, 1 Zr at 2.21 Å and 1 Zr at 2.44 Å, and lies on a site of O, which in the perfect crystal has 3 neighbours at a mean 2.01 Å.", "nearest_atoms_Å": ["Al 0.00 0.69 0.54", "F 0.00 -0.69 -0.54", "O -1.27 0.58 1.67", "O 0.00 1.80 -0.75", "O 1.27 0.58 1.67", "Zr 0.00 -2.85 -1.01", "Zr 0.00 0.66 -2.57"]}, "Bader_charges_and_volumes_in_HSE06": "Al +2.57 e and 3.4 Å³; F -0.87 e and 12.0 Å³", "elastic_dipole_eV": {"HSE06": [2.0, 7.5, 10.8, -2.2, 0.0, 0.0], "DD-r²SCAN": [2.1, 7.5, 10.8, -2.2, 0.0, 0.0], "r²SCAN": [2.1, 7.2, 10.3, -2.1, 0.0, 0.0], "HSEsol": [2.1, 7.4, 10.6, -2.2, 0.0, 0.0]}, "relaxation_volume_Å3": {"HSE06": 4.3, "DD-r²SCAN": 4.1, "r²SCAN": 4.2, "HSEsol": 4.1}, "slopes_of_the_formation_energy": {"meV_per_%_of_biaxial_strain": {"(0 0 1)": {"HSE06": -26, "DD-r²SCAN": -28, "r²SCAN": -27, "HSEsol": -27}}, "meV_per_%_of_strain_under_uniaxial_stress": {"[1 0 0]": {"HSE06": 16, "DD-r²SCAN": 15, "r²SCAN": 14, "HSEsol": 15}, "[0 1 0]": {"HSE06": -41, "DD-r²SCAN": -42, "r²SCAN": -40, "HSEsol": -41}}}}, {"charge": -1, "net_spin_μB": 1, "structure_in_HSE06": {"point_group_within_0.04_Å": "m", "in_words": "One Al has 3 O at 1.70 Å and 1 F at 1.73 Å, and lies 0.16 Å from a site of Si, which in the perfect crystal has 4 neighbours at a mean 1.62 Å. One F has 1 Al at 1.73 Å and 2 Zr at 2.25 to 2.35 Å, and lies on a site of O, which in the perfect crystal has 3 neighbours at a mean 2.01 Å. The largest moments, in μB, are 0.75 on Zr.", "nearest_atoms_Å": ["Al 0.00 0.67 -0.55", "F 0.00 -0.66 0.56", "O 0.00 1.78 0.73", "O -1.26 0.53 -1.69", "O 1.27 0.54 -1.69", "Zr 0.00 -2.87 1.00", "Zr 0.00 0.58 2.55"]}, "Bader_charges_and_volumes_in_HSE06": "Al +2.57 e and 3.4 Å³; F -0.88 e and 12.0 Å³", "elastic_dipole_eV": {"HSE06": [10.3, 13.8, 17.9, 2.7, 0.0, 0.0], "DD-r²SCAN": [10.8, 14.1, 18.6, 2.8, 0.0, 0.0], "r²SCAN": [9.4, 13.6, 16.1, 2.4, 0.0, 0.0], "HSEsol": [10.2, 13.6, 17.4, 2.7, 0.0, 0.0]}, "relaxation_volume_Å3": {"HSE06": 9.5, "DD-r²SCAN": 9.3, "r²SCAN": 9.0, "HSEsol": 8.9}, "relaxation_volume_with_the_Fermi_level_at_the_conduction_band_Å3": {"HSE06": 5.1, "DD-r²SCAN": 5.0, "r²SCAN": 4.5, "HSEsol": 4.8}, "slopes_of_the_formation_energy": {"meV_per_%_of_biaxial_strain": {"(0 0 1)": {"HSE06": -127, "DD-r²SCAN": -131, "r²SCAN": -127, "HSEsol": -128}}, "meV_per_%_of_strain_under_uniaxial_stress": {"[1 0 0]": {"HSE06": -43, "DD-r²SCAN": -45, "r²SCAN": -39, "HSEsol": -43}, "[0 1 0]": {"HSE06": -79, "DD-r²SCAN": -80, "r²SCAN": -82, "HSEsol": -79}}}}], "levels": [{"transition": "(+1/0)", "above_the_valence_band_eV": {"HSE06": 0.21, "DD-r²SCAN": 0.91, "HSEsol": 0.14}, "growth_of_its_distance_from_the_valence_band_meV_per_GPa": {"HSE06": -5, "DD-r²SCAN": -6, "HSEsol": -5}, "growth_of_its_distance_from_the_conduction_band_meV_per_GPa": {"HSE06": 33, "DD-r²SCAN": 33, "HSEsol": 30}}, {"transition": "(0/-1)", "notes": ["In r²SCAN it lies outside the gap."], "above_the_valence_band_eV": {"HSE06": 6.16, "DD-r²SCAN": 6.86, "r²SCAN": 5.28, "HSEsol": 6.29}, "growth_of_its_distance_from_the_valence_band_meV_per_GPa": {"HSE06": 33, "DD-r²SCAN": 32, "r²SCAN": 30, "HSEsol": 30}, "growth_of_its_distance_from_the_conduction_band_meV_per_GPa": {"HSE06": -5, "DD-r²SCAN": -5, "r²SCAN": -2, "HSEsol": -5}}], "agreement_of_the_methods": "Each of the defect's volumes and slopes has 3 to 4 methods. Of the 18 that aren't close to zero, they agree on every sign, and their range is a median 8% of the largest size. They agree on the order of the charges' volumes.", "series_in_HSE06": {"hydrostatic_pressure": {"volume_change_%": [-1.5, 0.0, 1.5], "pressure_GPa": [3.49, 0.0, -3.21], "band_gap_eV": [6.585, 6.493, 6.4], "charge_+1": {"change_in_formation_energy_meV": [107, 0, -105], "the_same_at_the_conduction_band_meV": [199, 0, -198], "mean_distance_from_Al_to_its_3_nearest_O_Å": [1.707, 1.715, 1.722], "mean_distance_from_F_to_its_1_nearest_Al_Å": [1.721, 1.727, 1.733]}, "charge_0": {"change_in_formation_energy_meV": [89, 0, -89], "mean_distance_from_Al_to_its_3_nearest_O_Å": [1.694, 1.701, 1.709], "mean_distance_from_F_to_its_1_nearest_Al_Å": [1.75, 1.757, 1.764]}, "charge_-1": {"change_in_formation_energy_meV": [198, 0, -199], "mean_distance_from_Al_to_its_3_nearest_O_Å": [1.695, 1.702, 1.71], "mean_distance_from_F_to_its_1_nearest_Al_Å": [1.726, 1.733, 1.74]}, "(+1/0)_above_the_valence_band_eV": [0.193, 0.211, 0.227], "(0/-1)_above_the_valence_band_eV": [6.267, 6.159, 6.049]}, "biaxial_strain_on_(0 0 1)": {"strain_%": [-2.0, -1.0, 0.0, 1.0, 2.0], "stress_GPa": [-8.5, -4.03, 0.0, 3.61, 6.8], "volume_change_per_unit_strain": 1.37, "band_gap_eV": [6.677, 6.583, 6.493, 6.401, 6.307], "rise_of_the_valence_top_beyond_its_mean_slope_meV": [0, 2, 0, 2, 7], "charge_+1": {"change_in_formation_energy_meV": [97, 48, 0, -35, -60], "the_same_at_the_conduction_band_meV": [281, 137, 0, -127, -246], "mean_distance_from_Al_to_its_3_nearest_O_Å": [1.707, 1.711, 1.715, 1.718, 1.72], "mean_distance_from_F_to_its_1_nearest_Al_Å": [1.722, 1.725, 1.727, 1.728, 1.729]}, "charge_0": {"change_in_formation_energy_meV": [63, 29, 0, -24, -42], "mean_distance_from_Al_to_its_3_nearest_O_Å": [1.693, 1.697, 1.701, 1.705, 1.708], "mean_distance_from_F_to_its_1_nearest_Al_Å": [1.75, 1.754, 1.757, 1.759, 1.76]}, "charge_-1": {"change_in_formation_energy_meV": [268, 128, 0, -126, -245], "mean_distance_from_Al_to_its_3_nearest_O_Å": [1.694, 1.699, 1.702, 1.705, 1.708], "mean_distance_from_F_to_its_1_nearest_Al_Å": [1.724, 1.729, 1.733, 1.737, 1.74]}, "(+1/0)_above_the_valence_band_eV": [0.177, 0.193, 0.211, 0.223, 0.229], "(0/-1)_above_the_valence_band_eV": [6.364, 6.258, 6.159, 6.057, 5.956]}, "uniaxial_stress_along_[1 0 0]_unless_another_is_named": {"strain_%": [-1.0, 0.0, 1.0], "stress_GPa": [-3.79, 0.0, 3.49], "volume_change_per_unit_strain": 0.65, "band_gap_eV": [6.536, 6.493, 6.449], "charge_+1": {"direction": ["[0 1 0]", null, "[1 0 0]"], "change_in_formation_energy_meV": [18, 0, -22], "the_same_at_the_conduction_band_meV": [60, 0, -66], "mean_distance_from_Al_to_its_3_nearest_O_Å": [1.713, 1.715, 1.716], "mean_distance_from_F_to_its_1_nearest_Al_Å": [1.727, 1.727, 1.729]}, "charge_0": {"direction": ["[1 0 0]", null, "[0 1 0]"], "change_in_formation_energy_meV": [-16, 0, -40], "mean_distance_from_Al_to_its_3_nearest_O_Å": [1.699, 1.701, 1.703], "mean_distance_from_F_to_its_1_nearest_Al_Å": [1.755, 1.757, 1.757]}, "charge_-1": {"direction": ["[1 0 0]", null, "[0 1 0]"], "change_in_formation_energy_meV": [43, 0, -78], "mean_distance_from_Al_to_its_3_nearest_O_Å": [1.7, 1.702, 1.704], "mean_distance_from_F_to_its_1_nearest_Al_Å": [1.731, 1.733, 1.735]}, "(+1/0)_above_the_valence_band_eV": [0.178, 0.211, 0.193], "(0/-1)_above_the_valence_band_eV": [6.218, 6.159, 6.121]}}, "run_times": ["HSE06 relaxation and search for lower states of the perfect supercell, in the DFT code (180 atoms): 40 s on one H100.", "HSE06 relaxation and search for lower states, in the DFT code, 3 runs (180 atoms): 36 to 47 s each on one H100.", "HSE06 relaxations and searches for lower states under strain of the perfect supercell, in the DFT code, 4 runs (180 atoms): 57 to 122 s each on one H200.", "HSE06 relaxations and searches for lower states under strain, in the DFT code, 3 runs (180 atoms): 258 to 292 s each on one H100.", "DD-r²SCAN relaxation and search for lower states of the perfect supercell, in the DFT code (180 atoms): 60 s on one H100.", "DD-r²SCAN relaxation and search for lower states, in the DFT code, 3 runs (180 atoms): 51 to 65 s each on one H100.", "r²SCAN relaxation and search for lower states of the perfect supercell, in the DFT code (180 atoms): 416 s on 8 vCPUs (AMD EPYC).", "r²SCAN relaxation and search for lower states, in the DFT code, 3 runs (180 atoms): 307 to 852 s each on 8 vCPUs (AMD EPYC 9755).", "HSEsol relaxation and search for lower states of the perfect supercell, in the DFT code (180 atoms): 60 s on one H100.", "HSEsol relaxation and search for lower states, in the DFT code, 3 runs (180 atoms): 51 to 98 s each on one H100."]}